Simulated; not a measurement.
{"title": "Electromigration barriers: the Cu interstitial in Cu2Al3", "crystal": {"formula": "Cu2Al3", "structure": "D513", "space group": "P-3m1 (164)", "r²SCAN conventional cell's edges in Å, and its angles": [4.102, 4.102, 4.992, 90.0, 90.0, 120.0]}, "method": "Plane-wave PAW DFT in our DFT code, in a periodic cell of 135 sites, at the perfect crystal's lattice at 0 K, with no spin–orbit coupling or zero-point energy. The learned potential PET-MAD proposed the starting structures, and gives none of the values. Structures and vibrations are r²SCAN's, without spin, with 0.25 eV of Gaussian smearing and k-points about 0.26 Å⁻¹ apart. Energies are single points on an interpolated mesh that is three times as fine, extrapolated from 0.15 eV of smearing to none, each with a search for lower electronic and magnetic states at 0.29 Å⁻¹. PBEsol and RPBE take those structures, scaled to their own volumes of the crystal. The smooth cutoff's middle is 450 eV in r²SCAN and 360 eV in the others. Each energy is corrected to zero pressure, by r²SCAN's stress and bulk modulus.", "lab_check": "This method missed its lab check. The main method differed from the measured values of 12 energies of vacancies' formation and migration by 12% on average; 5 elements' activation energies of self-diffusion by 3% on average; 5 elements' diffusion coefficients at high temperatures by a factor of 6.9 on average (all too low); 7 tracers' activation energies in compounds by 27% on average (5 too high); and 4 tracers' diffusion coefficients in compounds by a factor of 110 on average (all too low). Those are in Al, Co, Cu, Mo, MoSi2, Ni2Si, Ni3Al, NiAl, TiAl and W, and we found no firm value for Ru, Rh or Ir. Only the compounds' tracers were outside our limits. Compounds were taken as exactly stoichiometric, though a slight excess of one element can move their energies by more than these misses.", "our_tests": "In r²SCAN, in five or six crystals of high symmetry, cells of over twice the size moved 24 single defects' formation energies by 2% on average (0.13 eV at most), and 10 vacancies' barriers by 2% (0.08 eV). One of those cells' 9 searches for an interstitial missed its lowest form, by 0.2 eV. Denser k-points moved such energies by under 1% on average, and prefactors by up to threefold. A second search, on another potential, repeated 20 of 20 defects' barriers, and VASP's single points differed on 13 by under 1% on average (0.04 eV at most). A search can still miss a lower form or route. ", "about": "As this defect travels it carries 1 Cu atom with it. A migration barrier is the highest saddle of the lowest route found on which the defect advances without end, over the lowest form that has the same atoms, which needn't lie on that route. How much it carries depends on its number too, so the activation energy adds its formation energy, with atoms taken from or given to the bulk. That is an effective energy at 300 °C, with the chemical potentials that the bulk's single defects set at the exact composition. Rates are from classical harmonic transition-state theory, with the forms in equilibrium with each other, and are poor for barriers under about 0.15 eV. All methods use r²SCAN's vibrations of all the free atoms, in which any mode under 1.0 THz counts as that, but for a saddle's unstable one. Diffusion is that of a walk on the listed hops. A hop with no prefactor of its own takes that of r²SCAN's limiting one, and a form with no vibrations of its own takes the entropy of r²SCAN's lowest. The walk's count of parallel paths can be threefold off. The temperatures stand for a working chip, an accelerated test and the hottest step in making its wiring, at zero pressure. The current's force isn't calculated here. Lengths are in Å, volumes in Å³, charges in e and moments in μB. Directions have three indices. Bader charges are rough, and are left out where the program found their basins unstable.", "search": {"about": "The potential tried the extra atom's hops, alone and in exchange with a neighbour. The defect could have at most two further misplaced atoms or empty sites, within about 5 Å. It sought no saddle over 7 eV. r²SCAN screened the likely hops by single points, and refined the lowest routes by climbing-image elastic bands.", "on the potential": {"forms": 5, "elastic bands": 41}, "in r²SCAN": {"single points": 11, "relaxations": 4, "elastic bands": 4}}, "effective formation energy of its lowest form, eV": {"r²SCAN": 0.41, "PBEsol": 0.35, "RPBE": 0.34, "spread": "0.07 eV, or 20% of their mean size"}, "supercell": [[6.1526, -10.6565, 0.0], [-6.1526, -10.6565, 0.0], [0.0, 0.0, -14.975]], "perfect crystal, in r²SCAN": {"Al": {"mean Bader charge": 1.52, "mean Bader volume": 8.97}, "Cu": {"mean Bader charge": -2.29, "mean Bader volume": 22.9}}, "forms, with energies over each method's lowest": [{"form": 1, "energy, eV": {"r²SCAN": 0.0, "PBEsol": 0.0, "RPBE": 0.0}, "in r²SCAN": {"parts": [{"part": "Cu interstitial", "neighbours": {"Al": "6 at 2.56, 2 at 2.58", "Cu": "6 at 2.90"}, "Bader charge": -1.31, "Bader volume": 17.0}], "structure": {"elements, in order": "Al81Cu55", "positions": [[0.0023, -14.2011, -9.9809], [0.0098, -11.8468, -8.2394], [2.0539, -13.0266, -6.7302], [-0.0019, -14.206, -4.9913], [0.0008, -11.8412, -3.2513], [2.0495, -13.0239, -1.7516], [-0.0082, -14.2066, -0.0023], [0.0592, -11.8751, -13.2513], [2.0516, -13.0251, -11.7218], [-2.0503, -10.6571, -9.8972], [-2.0509, -8.2772, -8.24], [0.0007, -9.4722, -6.7316], [-2.0509, -10.6567, -4.9915], [-2.0511, -8.2872, -3.2516], [0.0096, -9.4669, -1.744], [-2.0511, -10.656, -0.0841], [-2.0502, -8.2202, -13.2516], [0.0605, -9.4388, -11.7072], [-4.093, -7.107, -9.9812], [2.054, -15.3911, -8.2285], [-2.0509, -5.917, -6.7304], [-4.1001, -7.1074, -4.9918], [2.0501, -15.3932, -3.242], [-2.051, -5.9216, -1.7519], [-4.1041, -7.1117, -0.0024], [2.0521, -15.3925, -13.2262], [-2.0503, -5.9205, -11.722], [2.0452, -10.6628, -9.9811], [2.0494, -8.2894, -8.2312], [4.1015, -9.4733, -6.7412], [2.0474, -10.6567, -4.9917], [2.0539, -8.2867, -3.2529], [4.1016, -9.4689, -1.7546], [2.045, -10.6508, -0.0027], [2.0511, -8.2881, -13.2364], [4.1023, -9.4715, -11.732], [-0.0079, -7.107, -9.9807], [-0.0034, -4.7345, -8.2286], [2.05, -5.9203, -6.7411], [-0.0018, -7.1074, -4.9916], [0.0006, -4.7366, -3.2421], [2.054, -5.9224, -1.7546], [0.0023, -7.1125, -0.0026], [-0.0007, -4.7353, -13.2261], [2.0516, -5.9205, -11.7319], [-2.0509, -3.5524, -9.9663], [4.1015, -11.8444, -8.2288], [-0.0035, -2.3701, -6.7304], [-2.0508, -3.5521, -4.9929], [4.1016, -11.84, -3.2422], [0.0009, -2.3675, -1.7516], [-2.0506, -3.5521, -0.0253], [4.1019, -11.8414, -13.2262], [0.0007, -2.3678, -11.7221], [4.1019, -7.1044, -9.9578], [-2.051, -15.3917, -8.2312], [0.0005, -16.5767, -6.7411], [4.1017, -7.1045, -4.99], [-2.051, -15.3966, -3.2527], [-0.0032, -16.5787, -1.7545], [4.1013, -7.1043, -0.0161], [-2.0512, -15.3923, -13.236], [-0.0009, -16.577, -11.7318], [2.0486, -3.5441, -9.9809], [-4.112, -11.8467, -8.2395], [-2.051, -13.0258, -6.7317], [2.0524, -3.5492, -4.9916], [-4.1029, -11.8413, -3.2514], [-2.0512, -13.0363, -1.7437], [2.0588, -3.5499, -0.0026], [-4.1595, -11.873, -13.251], [-2.0508, -13.0921, -11.7075], [0.0061, -0.0059, -9.9807], [0.0012, -18.946, -8.2316], [-4.1026, -9.472, -6.732], [0.0032, -0.0001, -4.9918], [-0.0035, -18.9431, -3.253], [-4.1121, -9.4667, -1.7442], [0.0057, 0.0063, -0.0023], [0.0, -18.9443, -13.2363], [-4.16, -9.4382, -11.7077], [-0.0002, -11.8408, -5.7921], [2.0587, -13.0297, -9.1722], [0.0072, -11.8453, -0.8144], [2.054, -13.0266, -4.1941], [-0.0042, -11.8387, -10.7917], [2.0706, -13.036, -14.1869], [-2.0511, -8.2887, -5.7925], [0.0081, -9.4687, -9.1683], [-2.0513, -8.2792, -0.8147], [-0.0001, -9.4726, -4.1909], [-2.049, -8.2949, -10.7926], [-0.004, -9.4755, -14.1673], [2.0486, -15.3941, -5.7797], [-2.0509, -5.9112, -9.1724], [2.0466, -15.395, -0.7933], [-2.0509, -5.9164, -4.1944], [2.0497, -15.394, -10.7772], [-2.0505, -5.8978, -14.1869], [2.0541, -8.2867, -5.7887], [4.1016, -9.4775, -9.1901], [2.0589, -8.2839, -0.8111], [4.1015, -9.4753, -4.2034], [2.071, -8.2772, -10.7713], [4.1017, -9.474, -14.1808], [0.0022, -4.7377, -5.7799], [2.0463, -5.918, -9.19], [0.0043, -4.7389, -0.7933], [2.0485, -5.919, -4.2035], [0.0015, -4.7369, -10.777], [2.0493, -5.9191, -14.1808], [4.1016, -11.838, -5.7801], [-0.0084, -2.3729, -9.1728], [4.1015, -11.8357, -0.7932], [-0.0034, -2.37, -4.194], [4.1022, -11.8391, -10.7774], [-0.0188, -2.3786, -14.1868], [-2.0511, -15.3968, -5.7888], [0.0044, -16.5748, -9.1899], [-2.0511, -15.4023, -0.8106], [0.0024, -16.5756, -4.2033], [-2.0509, -15.415, -10.7709], [0.0011, -16.5756, -14.1806], [-4.1019, -11.8406, -5.7924], [-2.051, -13.0343, -9.1688], [-4.1099, -11.8448, -0.8141], [-2.051, -13.0247, -4.1907], [-4.0965, -11.8376, -10.791], [-2.0513, -13.0192, -14.1673], [-0.0034, -18.9432, -5.7892], [-4.1093, -9.4684, -9.1688], [-0.0084, -18.9402, -0.8109], [-4.1018, -9.4727, -4.1911], [-0.0189, -18.9338, -10.7714], [-4.0975, -9.4734, -14.1681], [4.1038, 0.0017, 2.4971]]}}}, {"form": 2, "energy, eV": {"r²SCAN": 0.95, "PBEsol": 0.88, "RPBE": 0.74}, "in r²SCAN": {"parts": [{"part": "Cu on Al's site", "site's multiplicity and symmetry": "2, 3m."}, {"part": "Al interstitial", "neighbours": {"Cu": "1 at 2.46, 2 at 2.78, 1 at 2.79, 1 at 2.92, 2 at 2.97", "Al": "2 at 2.60, 3 at 2.67, 1 at 2.70, 1 at 2.72"}}], "the parts' distances from each other, from an antisite's lattice site": [2.33]}}, {"form": 3, "energy, eV": {"r²SCAN": 0.97, "PBEsol": 0.91, "RPBE": 0.77}, "in r²SCAN": {"parts": [{"part": "Cu on Al's site", "site's multiplicity and symmetry": "1, -3m."}, {"part": "Al interstitial", "neighbours": {"Cu": "1 at 2.53, 3 at 2.71, 3 at 3.03", "Al": "3 at 2.60, 3 at 2.67, 1 at 2.75"}}], "the parts' distances from each other, from an antisite's lattice site": [2.28]}}, {"form": 4, "energy, eV": {"r²SCAN": 1.19, "PBEsol": 1.11, "RPBE": 0.92}, "in r²SCAN": {"parts": [{"part": "Cu on Al's site", "site's multiplicity and symmetry": "1, -3m."}, {"part": "Al interstitial", "neighbours": {"Al": "6 at 2.63 to 2.65, 2 at 2.69", "Cu": "1 at 2.81, 2 at 2.83, 1 at 2.86, 1 at 2.90, 1 at 2.91"}}], "the parts' distances from each other, from an antisite's lattice site": [4.76]}}], "hops, with energies likewise": [{"hop": 1, "from form": 2, "to form": 1, "moves": ["Cu goes 2.44 Å along about ⟨-221⟩, from Al's site to off the sites", "Al goes 2.31 Å, from off the sites to Al's site"], "saddle, eV": {"r²SCAN": 1.31, "PBEsol": 1.17, "RPBE": 0.97}, "r²SCAN Vineyard prefactor from form 1, THz": 4.5}, {"hop": 2, "from form": 3, "to form": 1, "moves": ["Cu goes 2.25 Å along about ⟨001⟩, from Al's site to off the sites", "Al goes 2.2 Å along about ⟨001⟩, from off the sites to Al's site"], "saddle, eV": {"r²SCAN": 1.46, "PBEsol": 1.24, "RPBE": 1.09}}, {"hop": 3, "from form": 4, "to form": 3, "moves": ["Al goes 2.38 Å, from off the sites to Al's site", "Al goes 2.27 Å along about ⟨-221⟩, from Al's site to off the sites"], "saddle, eV": {"r²SCAN": 1.65, "PBEsol": 1.43, "RPBE": 1.21}}, {"hop": 4, "from form": 4, "to form": 4, "moves": ["Al goes 2.24 Å along about ⟨001⟩, from off the sites to Al's site", "Al goes 2.24 Å along about ⟨001⟩, from Al's site to off the sites"], "saddle, eV": {"r²SCAN": 1.9, "PBEsol": 1.69, "RPBE": 1.42}, "r²SCAN Vineyard prefactor from form 1, THz": 78.0}], "directions": {"in the basal plane": {"the hops in one period of r²SCAN's route, each in some orientation and sense": [1, 1], "limiting hop": {"r²SCAN": 1, "PBEsol": 1, "RPBE": 1}, "migration barrier, eV": {"r²SCAN": 1.31, "PBEsol": 1.17, "RPBE": 0.97, "spread": "0.34 eV, or 30% of their mean size"}, "activation energy, with its formation, eV": {"r²SCAN": 1.72, "PBEsol": 1.52, "RPBE": 1.3, "spread": "0.41 eV, or 27% of their mean size"}, "r²SCAN migration volume": 4.2, "rates": {"r²SCAN unstable mode, i THz": 1.7, "r²SCAN Vineyard prefactor from form 1, in the fixed cell, THz": 4.5, "prefactor with thermal expansion, as used, THz": 22.0, "log10 of the passages over one such saddle each way, per second, over the number of defects in the lowest form": {"100 °C": {"r²SCAN": -4.3, "PBEsol": -2.5, "RPBE": 0.3, "spread": 4.6}, "300 °C": {"r²SCAN": 1.8, "PBEsol": 3.1, "RPBE": 4.8, "spread": 3.0}, "400 °C": {"r²SCAN": 3.6, "PBEsol": 4.6, "RPBE": 6.1, "spread": 2.5}}}, "log10 of the defect's own diffusion coefficient at 300 °C, in cm²/s": {"r²SCAN": -12.7, "PBEsol": -11.5, "RPBE": -9.8}, "limiting saddle, in r²SCAN": {"moving atoms": [{"element": "Cu", "off the straight line": 0.08, "neighbours": {"Al": "1 at 2.43, 1 at 2.46, 1 at 2.50, 1 at 2.60, 1 at 3.04", "Cu": "2 at 2.45, 1 at 2.47, 1 at 3.01"}}, {"element": "Al", "off the straight line": 0.03, "neighbours": {"Cu": "1 at 2.55, 1 at 2.57, 2 at 2.60", "Al": "1 at 2.56, 1 at 2.58, 1 at 2.60, 3 at 2.82, 1 at 3.05"}}], "structure": {"elements, in order": "Al81Cu55", "positions": [[0.0041, -14.233, -10.2613], [2.2539, -12.9719, -6.6919], [0.0095, -14.2252, -4.9793], [-0.0036, -11.8326, -3.2573], [2.0437, -13.0251, -1.7342], [0.0012, -14.2101, 0.0091], [-0.0007, -11.8462, -13.1914], [2.0683, -12.9978, -11.7071], [-2.0798, -10.654, -10.0673], [-2.0312, -8.3403, -8.2364], [0.0758, -9.4637, -6.7213], [-2.0067, -10.6796, -5.0827], [-2.0346, -8.2867, -3.2364], [0.0036, -9.4777, -1.7333], [-2.0464, -10.6596, 0.0052], [-2.0473, -8.287, -13.2257], [0.0018, -9.4902, -11.7201], [-4.1036, -7.0976, -9.9838], [2.1121, -15.4251, -8.2436], [-2.0258, -5.9441, -6.7417], [-4.0833, -7.0954, -4.9845], [2.0634, -15.4003, -3.2408], [-2.0453, -5.9227, -1.7455], [-4.1, -7.104, 0.0042], [2.0545, -15.3882, -13.2297], [-2.0475, -5.9258, -11.7386], [2.0489, -10.6805, -9.9097], [2.051, -8.2871, -8.2388], [4.1311, -9.4371, -6.7366], [2.0488, -10.6639, -4.9804], [2.0467, -8.2862, -3.2315], [4.1033, -9.4641, -1.7451], [2.0458, -10.6607, 0.0024], [2.0467, -8.2945, -13.2221], [4.0863, -9.4873, -11.7284], [0.0009, -7.1119, -9.9962], [-0.001, -4.7329, -8.2413], [2.0418, -5.923, -6.7355], [0.0059, -7.1118, -4.9915], [-0.002, -4.7292, -3.2419], [2.0459, -5.9206, -1.7425], [0.0013, -7.1056, -0.0057], [0.0008, -4.7382, -13.2323], [2.0445, -5.932, -11.7363], [-2.0528, -3.5496, -9.9876], [4.125, -11.8063, -8.2552], [0.0111, -2.3628, -6.7472], [-2.0312, -3.5396, -4.9726], [4.0953, -11.832, -3.2369], [0.0037, -2.3599, -1.756], [-2.0579, -3.5493, -0.0056], [4.1077, -11.8435, -13.2371], [-0.0042, -2.371, -11.7445], [4.1055, -7.1048, -9.9897], [-2.0915, -15.4343, -8.2458], [0.0137, -16.5075, -6.7451], [4.1009, -7.0913, -4.9842], [-2.0531, -15.406, -3.2387], [0.0042, -16.5762, -1.7468], [4.1081, -7.1074, 0.0025], [-2.0533, -15.3951, -13.2319], [0.0036, -16.6216, -11.7383], [2.0416, -3.5493, -9.9751], [-4.1076, -11.785, -8.2623], [-2.2843, -13.0462, -6.6843], [2.0317, -3.5462, -4.9373], [-4.0847, -11.8329, -3.2402], [-2.0409, -13.029, -1.7375], [2.0554, -3.5525, -0.0068], [-4.1162, -11.8407, -13.2438], [-2.0779, -13.0087, -11.7252], [-0.0076, 0.0038, -10.0], [-0.0068, -18.8963, -8.2444], [-4.1239, -9.4269, -6.7468], [0.0058, 0.0557, -4.9586], [0.0097, -18.9456, -3.2507], [-4.0885, -9.4694, -1.7548], [0.002, 0.0032, -0.0118], [-0.0078, -18.9651, -13.242], [-4.1068, -9.4702, -11.7408], [0.006, -13.6224, -7.7306], [0.0503, -11.9059, -5.817], [2.0369, -13.0612, -9.1676], [0.0002, -11.8425, -0.7881], [2.0537, -13.0359, -4.1694], [0.0012, -11.8305, -10.6796], [2.0451, -13.0232, -14.1615], [-2.0424, -8.2887, -5.7734], [0.0113, -9.4496, -9.2247], [-2.0493, -8.2878, -0.787], [0.0013, -9.4658, -4.174], [-2.0574, -8.2792, -10.7825], [-0.0023, -9.476, -14.166], [2.1062, -15.393, -5.7767], [-2.0281, -5.9393, -9.1955], [2.052, -15.3971, -0.7949], [-2.0386, -5.9194, -4.197], [2.0754, -15.4103, -10.7963], [-2.0462, -5.9187, -14.1867], [2.076, -8.2851, -5.7757], [4.1064, -9.4543, -9.1868], [2.0555, -8.289, -0.7837], [4.0908, -9.462, -4.1899], [2.0545, -8.3019, -10.7768], [4.0953, -9.4776, -14.1829], [0.0042, -4.7356, -5.7913], [2.0347, -5.9323, -9.1958], [-0.0004, -4.7281, -0.7954], [2.0448, -5.9238, -4.1886], [-0.003, -4.7401, -10.7822], [2.0506, -5.9251, -14.1833], [4.1752, -11.786, -5.7716], [-0.0056, -2.3614, -9.1942], [4.1024, -11.8357, -0.7968], [0.0007, -2.3345, -4.2011], [4.1141, -11.8397, -10.7986], [-0.0023, -2.3736, -14.1982], [-2.0861, -15.3929, -5.776], [0.0037, -16.5461, -9.1985], [-2.0482, -15.3985, -0.7943], [0.0077, -16.5829, -4.2046], [-2.0779, -15.413, -10.7951], [0.002, -16.5814, -14.1771], [-4.1664, -11.7889, -5.77], [-2.0582, -13.0796, -9.2012], [-4.0977, -11.8384, -0.8006], [-2.0416, -13.0342, -4.1764], [-4.1335, -11.8444, -10.8054], [-2.0489, -13.0243, -14.1687], [0.0092, -18.8866, -5.7914], [-4.1263, -9.4434, -9.2024], [0.0087, -18.9437, -0.8104], [-4.0602, -9.4745, -4.2099], [0.0003, -18.9578, -10.7869], [-4.0977, -9.4726, -14.1878], [-1.0473, -11.254, -7.9144]]}}}, "along c": {"the hops in one period of r²SCAN's route, each in some orientation and sense": [4, 3, 2, 2, 3], "limiting hop": {"r²SCAN": 4, "PBEsol": 4, "RPBE": 4}, "migration barrier, eV": {"r²SCAN": 1.9, "PBEsol": 1.69, "RPBE": 1.42, "spread": "0.48 eV, or 29% of their mean size"}, "activation energy, with its formation, eV": {"r²SCAN": 2.31, "PBEsol": 2.05, "RPBE": 1.76, "spread": "0.55 eV, or 27% of their mean size"}, "r²SCAN migration volume": 2.6, "rates": {"r²SCAN unstable mode, i THz": 1.9, "r²SCAN Vineyard prefactor from form 1, in the fixed cell, THz": 78.0, "prefactor with thermal expansion, as used, THz": 210.0, "log10 of the passages over one such saddle each way, per second, over the number of defects in the lowest form": {"100 °C": {"r²SCAN": -11.3, "PBEsol": -8.5, "RPBE": -4.8, "spread": 6.5}, "300 °C": {"r²SCAN": -2.4, "PBEsol": -0.6, "RPBE": 1.9, "spread": 4.3}, "400 °C": {"r²SCAN": 0.1, "PBEsol": 1.7, "RPBE": 3.7, "spread": 3.6}}}, "log10 of the defect's own diffusion coefficient at 300 °C, in cm²/s": {"r²SCAN": -16.2, "PBEsol": -14.4, "RPBE": -12.0}, "limiting saddle, in r²SCAN": {"moving atoms": [{"element": "Al", "off the straight line": 0.01, "neighbours": {"Cu": "2 at 2.47, 1 at 2.48", "Al": "3 at 2.58, 1 at 2.83, 2 at 2.85"}}, {"element": "Al", "off the straight line": 0.01, "neighbours": {"Cu": "2 at 2.53, 1 at 2.55", "Al": "3 at 2.58, 3 at 2.72 to 2.74, 1 at 2.92"}}], "structure": {"elements, in order": "Al81Cu55", "positions": [[-0.0011, -11.9069, -8.253], [2.0599, -12.9706, -6.7137], [-0.003, -14.2098, -4.9863], [-0.0038, -11.8423, -3.2331], [2.0487, -13.03, -1.731], [0.0007, -14.2096, -0.0018], [0.0061, -11.8298, -13.2109], [1.9883, -13.0925, -11.6807], [-2.0569, -10.6356, -9.9854], [-1.8767, -8.3809, -8.244], [0.0503, -9.5217, -6.7217], [-2.0506, -10.6556, -4.9821], [-2.055, -8.2858, -3.2456], [-0.0033, -9.4703, -1.7399], [-2.0529, -10.6577, -0.0072], [-2.0179, -8.3076, -13.2344], [-0.0364, -9.4586, -11.7115], [-4.1212, -7.0974, -11.9587], [2.0549, -17.7418, -8.3088], [-2.0553, -5.8943, -6.7537], [-4.104, -7.1047, -5.1164], [2.0491, -15.3982, -3.2462], [-2.0552, -5.9219, -1.7574], [-4.0987, -7.1036, 0.0991], [2.0706, -15.3398, -13.2339], [-1.8839, -5.8213, -11.7192], [2.0472, -10.6582, -10.0298], [2.048, -8.2829, -8.2298], [4.049, -9.5011, -6.7078], [2.0516, -10.656, -4.9422], [2.0505, -8.2843, -3.2354], [4.1092, -9.469, -1.7292], [2.0471, -10.6557, -0.0114], [2.046, -8.2977, -13.2165], [4.1262, -9.4596, -11.7074], [-0.0226, -7.1123, -9.9929], [-0.0219, -4.7495, -8.2449], [2.069, -5.9017, -6.7592], [0.0005, -7.1009, -5.0043], [-0.0063, -4.7404, -3.2602], [2.0518, -5.9196, -1.7614], [0.0032, -7.1044, -0.0129], [0.0481, -4.7077, -13.2494], [2.0551, -5.9223, -11.733], [-2.0714, -3.5692, -9.9766], [4.1047, -11.8439, -8.2242], [0.01, -2.3688, -6.7445], [-2.0519, -3.5536, -4.9814], [4.102, -11.8422, -3.224], [-0.0014, -2.3666, -1.7499], [-2.0489, -3.5485, -0.0132], [4.074, -11.8491, -13.2006], [-0.0035, -2.3637, -11.7277], [4.1266, -7.1071, -9.9959], [-1.971, -15.3721, -8.2667], [-0.0222, -16.5822, -6.7402], [4.0988, -7.1029, -4.9773], [-2.0457, -15.3937, -3.2568], [0.0031, -16.5765, -1.7421], [4.1041, -7.1033, -0.0087], [-2.0947, -15.3769, -13.243], [-0.136, -16.374, -11.6765], [2.0547, -3.5501, -9.9237], [-4.0948, -11.8067, -8.2412], [-2.0622, -13.0244, -6.7485], [2.0503, -3.5491, -4.9773], [-4.1023, -11.8362, -3.2485], [-2.0503, -13.0238, -1.7518], [2.05, -3.5527, -0.0385], [-4.0844, -11.9031, -13.2345], [-1.993, -13.0569, -11.7045], [0.0063, 0.0241, -9.9794], [-0.1726, -19.0387, -8.2409], [-4.1018, -9.4753, -6.7407], [0.0009, -0.002, -4.9767], [0.0067, -18.94, -3.233], [-4.1012, -9.4706, -1.7438], [-0.0027, -0.0002, 0.014], [-0.0568, -18.9532, -13.2244], [-4.1096, -9.6655, -11.7132], [1.9421, -15.1682, -8.2801], [-0.0059, -11.8487, -5.779], [2.0695, -12.9423, -9.1922], [-0.0049, -11.8421, -0.7859], [2.0499, -13.0295, -4.1726], [-0.0106, -11.8282, -10.7607], [2.0487, -13.0072, -14.1645], [-2.0148, -8.304, -5.7866], [0.059, -9.5166, -9.1841], [-2.0599, -8.2809, -0.7877], [-0.0035, -9.4674, -4.1813], [-2.1552, -8.2297, -10.7844], [0.0081, -9.4757, -14.177], [2.0455, -15.3559, -5.7962], [-2.0944, -5.9432, -9.1918], [2.0522, -15.4067, -0.7874], [-2.0664, -5.9306, -4.2206], [2.0793, -15.5145, -10.7733], [-2.0127, -5.9004, -14.1863], [2.0475, -8.2786, -5.778], [4.0384, -9.5071, -9.1806], [2.0526, -8.2836, -0.7897], [4.1093, -9.4699, -4.1685], [2.0477, -8.2807, -10.7704], [4.0831, -9.4833, -14.1669], [0.009, -4.7301, -5.7951], [2.0568, -5.9294, -9.1999], [-0.0051, -4.741, -0.819], [2.0492, -5.9224, -4.2096], [0.0596, -4.7014, -10.7699], [2.0514, -5.9303, -14.1899], [4.1115, -11.8447, -5.7664], [-0.0064, -2.3596, -9.1922], [4.1039, -11.8397, -0.7769], [-0.0053, -2.366, -4.197], [4.1033, -11.8498, -10.7618], [-0.0066, -2.3605, -14.178], [-2.0606, -15.3866, -5.7946], [0.0392, -16.6292, -9.1914], [-2.0477, -15.3945, -0.8144], [0.0134, -16.5854, -4.2071], [-2.1247, -15.3681, -10.7568], [-0.0225, -16.5593, -14.1594], [-4.103, -11.8431, -5.7844], [-2.0516, -13.0113, -9.2003], [-4.1043, -11.8359, -0.8052], [-2.0488, -13.0208, -4.1996], [-4.0948, -11.91, -10.7667], [-2.041, -13.0241, -14.1773], [-0.0377, -18.9685, -5.7747], [-4.1005, -9.4092, -9.1842], [0.0155, -18.9381, -0.7763], [-4.1029, -9.4573, -4.2071], [0.0916, -18.8847, -10.781], [-4.1068, -9.5089, -14.1723], [0.0261, -14.2333, -9.9912]]}}}}, "for reference, copper's vacancy, calculated alike": {"migration barrier, eV": {"r²SCAN": 0.81, "PBEsol": 0.82, "RPBE": 0.69}, "activation energy, with its formation, eV": {"r²SCAN": 1.96, "PBEsol": 2.07, "RPBE": 1.68}}, "run_times": ["r²SCAN relaxation of the crystal, and its stresses in each functional, in our DFT code (5 atoms): 95 s on 16 vCPUs (AMD EPYC).", "r²SCAN relaxation in our DFT code (135 atoms): 7 s on one H200.", "r²SCAN single point, with a search for lower electronic states, in our DFT code (135 atoms): 26 s on one H200.", "PBEsol single point, with a search for lower electronic states, in our DFT code (135 atoms): 17 s on one H200.", "RPBE single point, with a search for lower electronic states, in our DFT code (135 atoms): 14 s on one H200.", "r²SCAN vibrations in our DFT code, 2 runs (135 atoms): 13 to 18 s each on one H200.", "search for forms and paths on a learned potential (136 atoms): 1,122 s on 16 vCPUs (AMD EPYC).", "r²SCAN single points on proposed structures in our DFT code, 2 runs (136 atoms): 205 to 315 s each on 16 vCPUs (AMD EPYC).", "r²SCAN relaxation in our DFT code (136 atoms): 51 s on 16 vCPUs (AMD EPYC).", "r²SCAN relaxation in our DFT code, 3 runs (136 atoms): 9 to 16 s each on one H100.", "r²SCAN climbing-image elastic band in our DFT code, 4 runs (136 atoms): 22 to 34 s each on one H100.", "r²SCAN single point, with a search for lower electronic states, in our DFT code, 5 runs (136 atoms): 26 to 28 s each on one H100.", "PBEsol single point, with a search for lower electronic states, in our DFT code, 8 runs (136 atoms): 16 to 21 s each on one H100.", "RPBE single point, with a search for lower electronic states, in our DFT code, 5 runs (136 atoms): 16 to 18 s each on one H100.", "r²SCAN single point, with a search for lower electronic states, in our DFT code, 3 runs (136 atoms): 628 to 1,629 s each on 16 vCPUs (Intel Xeon).", "RPBE single point, with a search for lower electronic states, in our DFT code, 3 runs (136 atoms): 190 to 793 s each on 16 vCPUs (AMD EPYC, Intel Xeon).", "r²SCAN vibrations, for some of the atoms, in our DFT code, 20 runs (136 atoms): 113 to 179 s each on one H100."]}